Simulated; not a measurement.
{"formula": "KRhAs2O7", "space_group": "P-1", "property": "orbital make-up of the electronic states", "method": {"name": "r²SCAN, with Löwdin's projections of the states", "program": "our DFT code", "known_error": "In our tests on 61 crystals, our DFT code and VASP agreed within 0.05 eV on a centre and 1 point on a share nine times in ten, but another choice of orbitals often changes a share by 10 to 60% of itself, and typically moves a centre by 0.1 eV, or by 0.3 for an early metal's d and 0.7 for a metal's p."}, "notes": ["Our DFT code projects the states on free atoms' orbitals, made orthogonal by Löwdin's method, and our own script averages over energy, so counts and shares are approximate.", "A shell's centre is the mean energy of the middle 80% of its filled states, over all its element's atoms, and its marks are the means around their 10% and 90% points. Its count includes its share of the bonds, so a formally empty shell has one too.", "What a shell has below the lowest energy that is counted, as in the 2s bands of N, O and F, is left out, so its count can be short.", "Energies are from the valence-band top, and states are counted down to −12 eV, or −17 for K 3p and As 4s. A shell may have gaps between its marks, so its centre is a mean and needn't be a level. Weight in a distant band can pull a mark far out, and the centre too.", "The shares of the highest filled and the lowest empty state are means over any states that are degenerate with them. Those within 0.3 eV can differ, since a flatter band nearby can outweigh that state.", "The rest of the states lies in shells that aren't named, such as most elements' outer s, or in no orbital, as between the atoms. Most metals' empty p shells aren't projected on, so their neighbours' counts and shares take in part of that weight.", "The remaining notes are on the crystal's structure and ground state.", "In our tests on compounds of Rh, Ir, Pd, Pt or Au with oxygen or a halogen, the gap in r²SCAN was typically 30 to 50% narrower than HSE06's, which may itself be too wide."], "values": {"filled_shells": {"K 3p": {"electrons_per_atom": 6.0, "centre_eV": -12.63, "lower_mark_eV": -13.0, "upper_mark_eV": -12.3}, "Rh 4d": {"electrons_per_atom": 7.2, "centre_eV": -2.01, "lower_mark_eV": -6.4, "upper_mark_eV": -0.2}, "As 4s": {"electrons_per_atom": 0.6, "centre_eV": -10.21, "lower_mark_eV": -11.1, "upper_mark_eV": -6.2}, "As 4p": {"electrons_per_atom": 1.2, "centre_eV": -6.3, "lower_mark_eV": -8.0, "upper_mark_eV": -3.1}, "O 2p": {"electrons_per_atom": 4.9, "centre_eV": -4.09, "lower_mark_eV": -7.6, "upper_mark_eV": -2.0}}, "shares_within_0.3_eV_of_the_valence_band_top_percent": {"Rh 4d": 66, "O 2p": 31, "As 4p": 1, "the rest": 2}, "shares_within_0.3_eV_of_the_conduction_band_bottom_percent": {"Rh 4d": 53, "O 2p": 24, "As 4s": 8, "As 4p": 3, "the rest": 12}, "shares_of_the_highest_filled_state_percent": {"Rh 4d": 62, "O 2p": 36, "the rest": 2}, "shares_of_the_lowest_empty_state_percent": {"Rh 4d": 52, "O 2p": 24, "As 4s": 9, "As 4p": 3, "the rest": 12}}, "structure": {"cell": {"a": 6.348, "b": 6.446, "c": 8.158, "alpha": 96.04, "beta": 104.36, "gamma": 104.21}, "sites": [["K", "1a", 0, 0, 0], ["K", "1b", 0, 0, 0.5], ["Rh", "2i", 0.3755, 0.6954, 0.2242], ["As", "2i", 0.1738, 0.4604, 0.81], ["As", "2i", 0.4821, 0.249, 0.333], ["O", "2i", 0.0892, 0.7069, 0.2852], ["O", "2i", 0.1996, 0.6547, 0.9726], ["O", "2i", 0.2357, 0.6013, 0.6434], ["O", "2i", 0.3025, 0.3718, 0.219], ["O", "2i", 0.3307, 0.2844, 0.8391], ["O", "2i", 0.4319, 0.0134, 0.2034], ["O", "2i", 0.4358, 0.2312, 0.5257]], "relaxed_in": "r²SCAN", "starting_structure": "a guess, made by putting other elements into another crystal's structure, and relaxing or resizing it with learned potentials"}, "ground_state": {"method": "r²SCAN", "program": "our DFT code", "energy_above_hull_meV_per_atom": 0, "magnetic_order": "none"}, "notes_on_the_results": {"notes": ["The highest energy at which K 3p holds most of the states is −12.29 eV, and the next band begins 1.05 eV above that."]}, "run_times": {"this_property": ["Our DFT code, r²SCAN single point with density of states (22 atoms, 80 k-points, 630-point k-mesh for the density of states): 1.8 min on 16 vCPUs (Intel Xeon)."]}}